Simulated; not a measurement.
{"reaction": "Ir(Me-amd)(CO)2 + Cl → Ir(CH3NC(CH2)NCH3)(CO)2 + HCl", "what": "Abstraction in the gas: Cl takes H from C.", "abbreviations": {"Me-amd": "N,N'-dimethylacetamidinate, C4H9N2"}, "about": "One reaction of two uncharged molecules in the gas. The first is a precursor for atomic layer or chemical vapour deposition, a fragment of one or the product of its earlier exchanges, and the other a co-reactant, etchant, by-product or radical that it may meet. Such reactions run where doses overlap, and are only analogues of those on a surface. The reaction was listed by rule, so the same pair may react faster in another way, and its molecules may never have been made. Each is taken as a monomer, though some, such as BH3 and many of Al's, dimerise. Formulas show which atoms are joined, and no multiple bonds.", "method": {"program": "PySCF 2.15.1, in Gaussian basis sets with density fitting. Elements beyond Kr have scalar-relativistic core potentials, and lighter ones no relativity.", "search": "The learned potential OrbMol-v2 searched each molecule's shapes, conformers and spins. It sought the path from random guesses with the bonds half made, and by drawing the free molecules together, and followed each saddle down on both sides. Isomers of one complex are taken to interconvert freely.", "structures": "The lowest few forms of each molecule and the lowest path's saddles were relaxed in ωB97X-D3(BJ), in def2-TZVP with def2-SVP on C and H. So were that path's intermediates, and the reactants' complex and the deepest one where the potential binds them by over 34 kJ/mol, in one whole spin. That functional also gave the harmonic vibrations (by finite differences), the dipoles, the Mayer bond orders and the Hirshfeld charges, whose free atoms are spherical, spin-restricted Hartree–Fock ones.", "energies": "Single points on those structures in def2-TZVPD, with no counterpoise correction. ωB97M-V is the main method, and each molecule has the spin that is lowest in it. Open shells are unrestricted, and so is a singlet saddle, pair's complex or molecule with a partly filled d shell, where ωB97X-D3(BJ) finds that lower. Those states were tested for stability only in that functional, from which the others start. The d⁰ molecules of Cr, Ru and Os were tested too, unless a doubt says otherwise, but are taken as open shells only where all four functionals prefer that by 8 kJ/mol or more, since exact exchange favours it. Other singlet molecules are restricted and untested. r²SCAN has no exact exchange, and usually puts barriers too low. Spin–orbit coupling is left out, but for the levels of free O, OH and halogen atoms, which are from separate first-order PBE0 runs in our DFT code.", "thermal_terms": "Ideal gases at 1 bar, of rigid rotors with unscaled harmonic vibrations, each in one conformer. The entropy of modes under about 100 cm⁻¹ is damped by Grimme's formula. All the methods share these terms.", "rates": "Transition-state theory from the free reactants over each saddle, with Eckart's tunnelling. That is in series with their meeting, as hard spheres 5 Å across, and with the products' parting, by detailed balance with such a meeting (or for a single product, with its falling apart at kT/h). They're forward rates, in the limit of high pressure, with any complex in a steady state. An error of 10 kJ/mol changes one eightfold at 300 °C. The shared entropies' error can be tenfold too, and isn't in the spread."}, "known_errors": ["Against measurements on small molecules, ωB97M-V missed three of our five marks. Its reaction enthalpies are off by 7 kJ/mol on average (8%) in 27 cases with no transition metal, which passed, and by 20 (24%) in 14 with one, which missed. Its 16 rates of abstraction are off threefold on average, which passed. Its 12 other rates are off twentyfold, and their changes between like cases by 106%, which missed. The worst are its only two of transition metals: Ti(NMe2)4 with NH3 is ten million times too slow, for no known reason, and Fe(CO)4 with H2, which changes spin, 20,000 times too fast. Its 20 activation energies are off by 7 kJ/mol (42%), which missed. In that order CCSD(T), which lacks that Ti case, is off by 6%, 16%, elevenfold, eightfold and 21%. Four more cases have no calculated rate. Nearly all the rates are of silanes and germanes, and none is of Mo, W, Ru, Rh or Ir, nor of an exchange between centres, a silylation, an addition to an oxo or a transfer of O.", "In 47 random cases with a rate, most of them small, a separate search from other random starts gave one over ten times higher in 1 (2%), by 300,000 times, and over ten times lower in 2.", "DFT refines only the potential's lowest saddle for a stage, unless that fails. "], "molecules": {"Ir(Me-amd)(CO)2": {"spin": "singlet", "reacting_bonds": ["C–H 1.10 Å, order 0.94"], "charges_e": ["Ir +0.06", "C -0.10"], "dipole_D": 4.9, "symmetry_number": 1}, "Cl": {"spin": "doublet", "dipole_D": 0.0, "symmetry_number": 1}, "Ir(CH3NC(CH2)NCH3)(CO)2": {"spin": "doublet", "charges_e": ["Ir +0.07"], "dipole_D": 4.69, "symmetry_number": 1}, "HCl": {"spin": "singlet", "reacting_bonds": ["Cl–H 1.28 Å, order 0.99"], "charges_e": ["Cl -0.13"], "dipole_D": 1.26, "symmetry_number": 1}}, "reaction_enthalpy_at_298_K_kJ_mol": {"ωB97M-V": -28.4, "PW6B95-D3(BJ)": -34.9, "PBE0-D3(BJ)": -37.7, "r²SCAN-D4": -53.3, "range": "24.9 kJ/mol, 65% of their mean size", "signs": "agree"}, "of_which_zero_point_kJ_mol": -17.6, "reaction_entropy_at_298_K_J_mol_K": 19.4, "ωB97M-V_reaction_free_energy_at_1_bar_kJ_mol": {"100 °C": -36.0, "200 °C": -38.6, "300 °C": -41.5, "400 °C": -44.4}, "paths": [{"whole_spin": "doublet", "tries": 208, "path": "The lowest found. A lower one may exist.", "stages": [{"saddle_between": "the reactants' complex and the products' complex, by descents on the potential, whose saddle is like this one", "imaginary_mode_cm-1": "1112i", "enthalpy_over_the_free_reactants_at_298_K_kJ_mol": {"ωB97M-V": -21.4, "PW6B95-D3(BJ)": -35.2, "PBE0-D3(BJ)": -46.2, "r²SCAN-D4": -67.5, "range": "46.1 kJ/mol, 108% of their mean size", "signs": "agree"}, "of_which_zero_point_kJ_mol": -16.2, "entropy_at_298_K_J_mol_K": -134.0, "parting": ["C–H 1.39 Å, order 0.45"], "forming": ["Cl–H 1.57 Å, order 0.53"], "charge_on_the_first_reactants_atoms_e": 0.46, "spin_on_them": 1.02, "structure_Å": "Ir 0.00 0.00 0.00; C 3.12 -0.11 0.99; H 3.49 -0.64 1.88; H 3.03 0.96 1.21; H 3.84 -0.27 0.16; N 1.84 -0.63 0.59; C 1.67 -1.95 0.26; C 2.64 -2.96 0.22; H 2.29 -3.99 0.12; H 3.11 -2.60 -1.04; H 3.51 -2.83 0.87; N 0.40 -1.98 -0.24; C -0.13 -3.15 -0.88; H -1.16 -2.96 -1.21; H -0.12 -4.01 -0.19; H 0.49 -3.40 -1.76; C -1.75 0.19 -0.66; O -2.81 0.27 -1.08; C 0.04 1.84 0.35; O 0.09 2.96 0.57; Cl 3.52 -2.01 -2.44"}], "lowest_complexes_found": [{"what": "the reactants' complex", "enthalpy_over_the_free_reactants_at_298_K_kJ_mol": {"ωB97M-V": -187.8, "PW6B95-D3(BJ)": -177.2, "PBE0-D3(BJ)": -182.3, "r²SCAN-D4": -192.4, "range": "15.2 kJ/mol, 8% of their mean size", "signs": "agree"}, "entropy_at_298_K_J_mol_K": -133.1, "parting": ["C–H 1.10 Å, order 0.93"], "forming": ["Cl–H 3.67 Å, order 0.00"], "other_bonds_between_the_two": ["Ir–Cl 2.45 Å, order 0.72"], "charge_on_the_first_reactants_atoms_e": 0.34, "spin_on_them": 0.78}]}], "rates": {"°C": [100, 200, 300, 400], "log10_rate_constant_cm3_per_molecule_and_s": {"ωB97M-V": [-10.4, -10.8, -11.0, -11.2], "PW6B95-D3(BJ)": [-9.5, -9.6, -9.9, -10.1], "PBE0-D3(BJ)": [-9.4, -9.4, -9.4, -9.6], "r²SCAN-D4": [-9.4, -9.4, -9.3, -9.3], "range": [1.0, 1.4, 1.7, 1.9]}, "ωB97M-V_log10_chance_per_collision": [-1.0, -1.5, -1.7, -1.9], "ωB97M-V_limited_at_300_°C_by": "a saddle", "ωB97M-V_tunnelling_factor_at_the_highest_saddle": [1.0, 1.0, 1.0, 1.0]}, "doubts": ["Some of these results are doubtful; see the notes after them."], "notes_on_the_results": {"doubts": ["Its highest saddle lies below the free reactants in electronic energy, where transition-state theory overstates the rate. No barrier was sought on the way into the complex before it.", "At 100 °C and 1 bar a complex's free energy in ωB97M-V is 102 kJ/mol under both the free reactants' and the products'. So once collisions have cooled it the pair can be held there, and the products may come far more slowly than this rate, which counts only free reactants."]}, "run_times": ["search over shapes, conformers and spins, with the learned potential OrbMol-v2, 3 runs (2 to 20 atoms): 10 to 117 s each on 4 vCPUs (AMD EPYC).", "ωB97X-D3(BJ) relaxations and vibrations, and single points in four functionals, in PySCF (20 atoms): 1,633 s on 16 vCPUs (AMD EPYC).", "ωB97X-D3(BJ) relaxations and vibrations, and single points in four functionals, in PySCF, 2 runs (1 to 2 atoms): 4 to 8 s each on 4 vCPUs (AMD EPYC).", "ωB97X-D3(BJ) relaxations and vibrations, and single points in four functionals, in PySCF (19 atoms): 4,722 s on 8 vCPUs (AMD EPYC).", "search for a reaction's path, with the learned potential OrbMol-v2, 2 runs (21 atoms): 701 to 720 s each on 16 vCPUs (AMD EPYC).", "ωB97X-D3(BJ) saddle search and vibrations, and single points in four functionals, in PySCF (21 atoms): 3,238 s on 16 vCPUs (AMD EPYC).", "ωB97X-D3(BJ) relaxation of a complex, its vibrations, and single points in four functionals, in PySCF (21 atoms): 3,457 s on 16 vCPUs (AMD EPYC)."]}